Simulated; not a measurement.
{"property": "nucleation of a metal on a surface: a small cluster, flat against heaped", "metal": "Pt", "atoms": 4, "substrate": "β-Si₃N₄(10-10) with 4.5 NH₂ and 4.5 NH per nm²", "series": ["Pt clusters on β-Si₃N₄(10-10) with 4.5 NH₂ and 4.5 NH per nm², by the number of atoms", "Clusters of 4 atoms on β-Si₃N₄(10-10) with 4.5 NH₂ and 4.5 NH per nm², by the metal", "Clusters of 4 Pt atoms, by the substrate"], "slab": "The slab was cut from the bulk crystal, with six planes of Si. Its lowest layers are held at the bulk's places, and their cut bonds are capped with H. Its top was annealed with the learned potential PET-MAD-S 1.6, and r²SCAN+rVV10 then chose among several forms. Its cell has 120 atoms.", "method": "Plane-wave PAW DFT, with a dipole correction, a 2×2 k-mesh and 0.03 eV of Gaussian smearing, from which the energies are extrapolated to none. r²SCAN+rVV10 (cutoff 570 eV) chose the structures. PBEsol (510 eV) and rev-vdW-DF2 (510 eV) relaxed those again wherever they give a value, with no wider search. All are on r²SCAN+rVV10's lattice. HSE06+D3(BJ) (510 eV) gives single points on r²SCAN+rVV10's structures. In the DFT code each final energy had a search for lower electronic states with collinear spins, which doesn't try every magnetic order. There is no spin–orbit, zero-point or thermal term, and no vibrations were calculated. The free atom is in each method's lowest state, which needn't be the real atom's.", "search": "The learned potentials PET-MAD-S v1.6.0 and PET-OMat-S v1.0.0 (with D3) and a third one relaxed 562 random, grown and altered starts, some of them as deep as the lone adatom, and any that split or came within 4.3 Å of its periodic image was dropped. r²SCAN+rVV10 at 450 eV on a 1×1 k-mesh shifted off Γ began to relax 36 of their low structures, and went on with 11, of which 4 had the full settings. A potential also chose some of the relaxations' steps, but every structure here ends on DFT's own forces (at most 0.06 eV/Å, or 0.08 in the other relaxed methods).", "definitions": "A cluster is heaped if an atom sits on top of others, or stands over 1.2 Å above one and clearly further from the slab, so an upright one counts. Any other is called flat, and can be tilted, puckered or even three-dimensional. Either may be a saddle. One under which a bond of the slab has parted counts apart, as reacted. Reactions, alloying and defects weren't searched for. But for their difference, the energies are of the lower of flat and heaped, and a positive binding is a gain.", "known_errors": "This method missed our own marks against measurements. In r²SCAN+rVV10, dimers' binding on metals had a median error of 47% (0.09 eV; always guessing the measured median gives 34%), too strong in 6 of 14, with the right sign in 10 of 11 changes over 0.1 eV. Lone atoms' binding, nearly all on metals, had a median error of 26% (0.53 eV; always guessing the measured median gives 15%), too strong in 21 of 26, with the right sign in 48 of 62 changes over 0.1 eV. Whether the flat cluster of six is the lower gave the observed wetting in 50 of 59 pairs, and wrongly said 'wets' in 9 and 'does not wet' in 0, while guessing that metals alone are wetted gets 50. No nitride, silica or passivated face was among these. A search of twice the effort from another seed, on 25 random pairs of this sort, ended over 0.1 eV lower for 8 of 129 structures and as much higher for 1 (by at most 1.2 eV, or 11% of that one's binding against free atoms). It found 6 forms that the first hadn't, and missed 3. With a denser mesh (and a metal one layer thicker) or a wider sheet, the binding per atom of 12 clusters of four against free atoms moved by at most 0.09 eV (2%). Heaped less flat moved by at most 0.11 eV (10% of its mean size), but for one case whose new search missed the lowest heap, by 2.0 eV.", "doubts": ["Some of these results are doubtful; see the notes after them."], "note": "Its flat form's atoms differ in height by 0.8 Å, so that form isn't a level layer.", "energies_eV": {"heaped less flat, for the whole cluster (positive if flat is lower)": {"r²SCAN+rVV10": 0.18, "PBEsol": -0.15, "rev-vdW-DF2": -0.01, "HSE06+D3(BJ)": 0.15}, "binding per atom, against lone adatoms": {"r²SCAN+rVV10": 1.4, "PBEsol": 1.09, "rev-vdW-DF2": 1.28, "HSE06+D3(BJ)": 1.08}, "binding of the last atom, against a lone adatom": {"r²SCAN+rVV10": 1.94, "PBEsol": 1.4, "rev-vdW-DF2": 1.6}, "energy per atom over the bulk metal": {"r²SCAN+rVV10": 1.96, "PBEsol": 1.96, "rev-vdW-DF2": 1.83}, "binding per atom, against free atoms": {"r²SCAN+rVV10": 4.15, "PBEsol": 4.45, "rev-vdW-DF2": 4.07, "HSE06+D3(BJ)": 3.77}, "binding against two clusters, of 2 and 2 atoms": {"r²SCAN+rVV10": 2.99, "PBEsol": 3.49, "rev-vdW-DF2": 2.95, "HSE06+D3(BJ)": 3.11}}, "agreement_on_the_sign": {"heaped less flat, for the whole cluster (positive if flat is lower)": "the methods disagree", "binding per atom, against lone adatoms": "all 4 methods agree"}, "reacted_over_the_lowest_intact_in_r²SCAN+rVV10_eV": -0.69, "structures_in_r²SCAN+rVV10": {"surface_cell_ang": [[11.56, 0.0], [-1.57, 11.45]], "flat": {"shape": "three-dimensional", "raised_atoms": 0, "distances_between_neighbours_ang": [2.48, 2.49, 2.51, 2.54, 2.55], "each_atom's_nearest_in_the_slab_ang": ["N 2.10, N 2.15", "H 2.87, H 3.25, H 3.28", "N 2.10", "H 2.51"], "heights_over_the_clean_slab's_highest_atom_but_H_ang": [0.52, 1.35, 0.59, 1.18], "largest_move_of_a_slab_atom_but_H_ang": 0.32, "bader_charge_e": -0.51, "atoms'_Hirshfeld_moments_muB": [0.0, 0.6, 0.3, 0.9], "moment_of_the_cell_muB": 2.0, "highest_filled_and_lowest_empty_level_on_the_mesh_from_the_vacuum_eV": [-4.37, -3.38], "binding_within_the_cluster_lifted_off_and_frozen_eV": 11.03, "binding_of_that_frozen_cluster_to_the_slab_eV": 5.58, "distance_to_its_periodic_image_ang": 8.4, "atoms_from_its_middle_ang": ["Pt 1.69 1.12 -0.39", "Pt -0.65 1.04 0.44", "Pt -1.76 -1.05 -0.32", "Pt 0.72 -1.10 0.27"], "nearest_slab_atoms_ang": ["N 1.87 3.15 -0.90", "N -3.12 -2.56 -0.88", "N 3.77 1.08 -0.91", "H 0.18 -0.89 -2.17", "H -2.74 -3.45 -0.54", "H -4.02 -2.36 -0.47", "H -1.71 0.77 -2.21", "H 1.06 3.67 -0.53", "H 4.25 1.80 -0.37", "H 4.17 0.20 -0.59", "H 2.71 3.59 -0.53", "H -0.69 -3.83 -0.39", "Si -3.12 -2.53 -2.65", "Si 1.85 3.18 -2.68", "H 2.11 -2.54 -2.24", "N 0.80 2.01 -3.35", "H -1.13 4.08 -0.58", "Si 4.01 1.24 -2.67", "H -5.03 -0.45 -0.23", "N -1.52 -2.92 -3.13"]}, "heaped": {"shape": "planar", "raised_atoms": 1, "distances_between_neighbours_ang": [2.42, 2.47, 2.48, 2.57, 2.58], "each_atom's_nearest_in_the_slab_ang": ["N 2.13, H 2.35, H 2.38", "H 3.59", "N 2.11, H 2.33", "N 2.10, H 2.32"], "heights_over_the_clean_slab's_highest_atom_but_H_ang": [-0.17, 2.25, 0.93, 0.97], "largest_move_of_a_slab_atom_but_H_ang": 0.27, "bader_charge_e": -0.45, "atoms'_Hirshfeld_moments_muB": [0.0, 0.0, 0.0, 0.0], "moment_of_the_cell_muB": 0.0, "highest_filled_and_lowest_empty_level_on_the_mesh_from_the_vacuum_eV": [-4.11, -3.27], "binding_within_the_cluster_lifted_off_and_frozen_eV": 10.9, "binding_of_that_frozen_cluster_to_the_slab_eV": 5.53, "distance_to_its_periodic_image_ang": 7.7, "atoms_from_its_middle_ang": ["Pt -0.10 0.01 -1.17", "Pt -0.16 0.06 1.26", "Pt 0.68 2.09 -0.06", "Pt -0.42 -2.16 -0.02"], "nearest_slab_atoms_ang": ["N -1.15 -3.92 -0.91", "N 1.67 3.74 -0.93", "N 0.22 -0.26 -3.25", "H -2.68 -1.87 -0.43", "H 2.82 1.37 -0.60", "H 0.97 -0.95 -3.02", "H -1.73 1.30 -2.34", "H -2.13 -3.91 -0.62", "H 2.63 3.65 -0.59", "H 1.29 4.61 -0.58", "H -0.69 -4.78 -0.61", "H -0.84 4.55 -0.60", "N -3.40 -2.32 -1.01", "Si 1.20 1.04 -3.90", "Si -1.10 -3.84 -2.69", "N 3.75 1.54 -1.02", "N -2.00 1.67 -3.26", "Si 1.70 3.78 -2.73"]}, "reacted": {"shape": "three-dimensional", "distances_between_neighbours_ang": [2.51, 2.52, 2.52, 2.52, 2.6, 2.92], "each_atom's_nearest_in_the_slab_ang": ["N 2.04, N 2.16", "N 2.07, N 2.15", "H 3.12, H 3.34", "H 1.58"], "heights_over_the_clean_slab's_highest_atom_but_H_ang": [-0.68, 0.62, 1.56, 1.18], "slab_bonds_parted": {"H–N": 1}, "largest_move_of_a_slab_atom_but_H_ang": 0.3, "bader_charge_e": 0.07, "atoms'_Hirshfeld_moments_muB": [0.0, 0.0, 0.0, 0.0], "moment_of_the_cell_muB": 0.0, "highest_filled_and_lowest_empty_level_on_the_mesh_from_the_vacuum_eV": [-4.36, -2.67], "distance_to_its_periodic_image_ang": 9.3, "atoms_from_its_middle_ang": ["Pt -0.21 -0.94 -1.35", "Pt 0.68 1.52 -0.05", "Pt 0.94 -0.80 0.89", "Pt -1.41 0.23 0.51"], "nearest_slab_atoms_ang": ["H -2.74 0.97 0.08", "N -1.12 -0.13 -2.98", "N 2.60 2.01 -0.65", "N 0.24 3.53 -0.66", "N 0.99 -1.95 -2.84", "H 3.25 1.31 -0.30", "H 1.60 -2.56 -2.29", "H 0.83 4.14 -0.10", "H 2.90 2.91 -0.29", "H -0.71 3.77 -0.36", "Si -0.16 1.12 -3.56", "H -1.70 -3.36 -0.22", "N 1.54 0.86 -3.15", "Si 2.59 2.01 -2.44", "H 3.82 -0.77 -0.33", "H -3.94 -1.52 -0.17", "Si -2.08 -1.13 -3.91", "Si 2.06 -0.73 -3.58", "H -3.02 1.41 -2.04", "Si 0.07 -3.05 -3.92", "Si 0.36 3.86 -2.42"]}}, "states_in_HSE06+D3(BJ)": {"flat": {"moment_of_the_cell_muB": 2.0, "highest_filled_and_lowest_empty_level_on_the_mesh_from_the_vacuum_eV": [-4.43, -2.83]}, "heaped": {"moment_of_the_cell_muB": 0.0, "highest_filled_and_lowest_empty_level_on_the_mesh_from_the_vacuum_eV": [-4.61, -2.83]}, "clean slab": {"band_edges_from_the_vacuum_on_a_2x2_mesh_through_Gamma_eV": [-5.44, -0.76]}, "D3's_part_of_heaped_less_flat_which_can_jump_with_coordination_eV": 0.05}, "lone_adatom": {"binding_against_the_free_atom_eV": {"r²SCAN+rVV10": 2.75, "PBEsol": 3.37, "rev-vdW-DF2": 2.79, "HSE06+D3(BJ)": 2.69}, "in_r²SCAN+rVV10": {"each_atom's_nearest_in_the_slab_ang": ["N 2.10, H 2.12, N 2.13"], "heights_over_the_clean_slab's_highest_atom_but_H_ang": [-0.68], "largest_move_of_a_slab_atom_but_H_ang": 0.62, "bader_charge_e": -0.24, "atoms'_Hirshfeld_moments_muB": [0.0], "moment_of_the_cell_muB": 0.0, "highest_filled_and_lowest_empty_level_on_the_mesh_from_the_vacuum_eV": [-3.85, -0.93]}}, "free_atom's_unpaired_electrons": {"r²SCAN+rVV10": 2.0, "PBEsol": 2.0, "rev-vdW-DF2": 2.0, "HSE06+D3(BJ)": 2.0}, "bulk_metal_cohesive_energy_eV": {"r²SCAN+rVV10": 6.11, "PBEsol": 6.41, "rev-vdW-DF2": 5.9}, "clean_slab_in_r²SCAN+rVV10": {"band_edges_from_the_vacuum_on_a_2x2_mesh_through_Gamma_eV": [-4.8, -0.71]}, "other_runs": "Those of the lone adatom, the clean slab and the other references are in this pair's record of two atoms, and each smaller cluster's in its own.", "notes_on_the_results": {"doubts": ["The lone adatom lies 0.7 Å below the slab's highest atom but H, and so in the surface or a hollow of it.", "Under the flat cluster of 3, a slab atom over 4.5 Å away moved by 1.1 Å, so its energy may include a change of the surface itself.", "Under the heaped cluster of 3, a slab atom over 4.5 Å away moved by 1.2 Å, so its energy may include a change of the surface itself.", "With 4 Pt a reacted structure lies lower in r²SCAN+rVV10, so the intact ones that the energies use are only metastable.", "The program questioned the state or energy of the free atom in PBEsol (fractionally_occupied_shell) and the free atom in rev-vdW-DF2 (fractionally_occupied_shell)."]}, "run_times": ["relaxations with a learned potential, and not DFT, 5 runs (124 atoms): 1 to 33 s each on one shared H100.", "search for a cluster's structures on the learned potential PET-MAD-S v1.6.0 (124 atoms): 1,171 s on 8 vCPUs (AMD EPYC).", "search for a cluster's structures on the learned potential PET-OMat-S v1.0.0 (124 atoms): 1,203 s on 8 vCPUs (AMD EPYC).", "r²SCAN+rVV10 points of a first look at a cluster, in the DFT code, 12 runs (124 atoms): 11 to 12 s each on one H100.", "r²SCAN+rVV10 points of a first look at a cluster (first steps chosen on PET-MAD-S v1.6.0, corrected to them), in the DFT code, 13 runs (124 atoms): 21 to 37 s each on one H100.", "r²SCAN+rVV10 points of a first look at a cluster (first steps chosen on PET-OMat-S v1.0.0, corrected to them), in the DFT code, 11 runs (124 atoms): 19 to 39 s each on one H100.", "r²SCAN+rVV10 points that relax a cluster, in the DFT code, 7 runs (124 atoms): 9 to 15 s each on one H100.", "r²SCAN+rVV10 points that relax a cluster (first steps chosen on PET-MAD-S v1.6.0, corrected to them), in the DFT code, 4 runs (124 atoms): 17 to 33 s each on one H100.", "r²SCAN+rVV10 points that relax a cluster, with the search for lower states, in the DFT code, 4 runs (124 atoms): 26 to 28 s each on one H100.", "search for a cluster's structures at the lone adatom's depth, on the learned potential PET-MAD-S v1.6.0, 3 runs (124 atoms): 279 to 348 s each on 16 vCPUs (AMD EPYC, Intel Xeon).", "search for a cluster's structures at the lone adatom's depth, on the learned potential PET-OMat-S v1.0.0, 3 runs (124 atoms): 321 to 409 s each on 16 vCPUs (AMD EPYC).", "PBEsol points that relax a cluster, with the search for lower states, in the DFT code, 2 runs (124 atoms): 25 to 36 s each on one H100.", "rev-vdW-DF2 points that relax a cluster, with the search for lower states, in the DFT code, 2 runs (124 atoms): 25 to 32 s each on one H100.", "HSE06+D3(BJ) single point of a cluster on its slab, with the search for lower states, in the DFT code, 2 runs (124 atoms): 60 to 89 s each on one H100.", "r²SCAN+rVV10 single points of a cluster lifted off its slab, with the search for lower states, in the DFT code, 2 runs (4 atoms): 18 s each on one H100."]}